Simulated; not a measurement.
{"formula": "BaGa2Si2", "space_group": "Pnma", "property": "orbital make-up of the electronic states", "method": {"name": "r²SCAN, with Löwdin's projections of the states", "program": "our DFT code", "known_error": "In our tests on 61 crystals, our DFT code and VASP agreed within 0.05 eV on a centre and 1 point on a share nine times in ten, but another choice of orbitals often changes a share by 10 to 60% of itself, and typically moves a centre by 0.1 eV, or by 0.3 for an early metal's d and 0.7 for a metal's p."}, "notes": ["Our DFT code projects the states on free atoms' orbitals, made orthogonal by Löwdin's method, and our own script averages over energy, so counts and shares are approximate.", "A shell's centre is the mean energy of the middle 80% of its filled states, over all its element's atoms, and its marks are the means around their 10% and 90% points. Its count includes its share of the bonds, so a formally empty shell has one too.", "Energies are from the Fermi level, and states are counted down to −17 eV. A shell may have gaps between its marks, so its centre is a mean and needn't be a level. Weight in a distant band can pull a mark far out, and the centre too.", "Densities of states are of both spins, and are converged to about 5%, except beside narrow peaks and in dips. Those at the Fermi level are averaged over about 0.1 eV, so beside a steep edge they take in its tail.", "The rest of the states lies in shells that aren't named, such as most elements' outer s, or in no orbital, as between the atoms. Most metals' empty p shells aren't projected on, so their neighbours' counts and shares take in part of that weight.", "The empty d shell of Ba is projected on for the shares, and not for the counts.", "The d shell of Ba is wide enough to take in part of the neighbours' states, so its weight at the Fermi level can be too high.", "These states are calculated without spin–orbit coupling, which would split Ba 5p."], "structure": {"cell": {"a": 9.992, "b": 4.26, "c": 10.722}, "sites": [["Ba", "4c", 0.2485, 0.25, 0.1676], ["Ga", "4c", 0.0379, 0.25, 0.8679], ["Ga", "4c", 0.1157, 0.25, 0.4493], ["Si", "4c", 0.3696, 0.25, 0.4535], ["Si", "4c", 0.4722, 0.25, 0.8551]], "relaxed_in": "r²SCAN", "starting_structure": "a guess, made by putting other elements into another crystal's structure, and relaxing or resizing it with learned potentials"}, "values": {"filled_shells": {"Ba 5p": {"electrons_per_atom": 5.9, "centre_eV": -14.2, "lower_mark_eV": -14.4, "upper_mark_eV": -13.0}, "Ga 4s": {"electrons_per_atom": 1.1, "centre_eV": -7.22, "lower_mark_eV": -10.4, "upper_mark_eV": -3.3}, "Ga 4p": {"electrons_per_atom": 2.3, "centre_eV": -4.0, "lower_mark_eV": -9.7, "upper_mark_eV": -1.2}, "Si 3p": {"electrons_per_atom": 3.1, "centre_eV": -3.18, "lower_mark_eV": -7.7, "upper_mark_eV": -1.0}}, "states_at_the_fermi_level_per_eV_per_atom": 0.11, "mean_states_per_eV_per_atom_in_ranges_from_the_fermi_level": {"−1.5 to 0 eV": 0.29, "−0.3 to 0 eV": 0.094, "0 to 0.3 eV": 0.12, "0 to 1.5 eV": 0.39}, "shares_at_the_fermi_level_percent": {"Si 3p": 44, "Ga 4p": 21, "Ba 5d": 14, "Ga 4s": 9, "the rest": 12}, "states_at_the_fermi_level_per_eV_per_atom_of_its_element": {"Ba 5d": 0.08, "Ga 4s": 0.025, "Ga 4p": 0.061, "Si 3p": 0.13}}, "ground_state": {"method": "r²SCAN", "program": "our DFT code", "energy_above_hull_meV_per_atom": 7, "magnetic_order": "none"}, "notes_on_the_results": {"notes": ["Within 1.5 eV of the Fermi level the density of states, per eV and atom and averaged over about 0.1 eV, is highest (0.77) at +0.95 eV. Within 1.5 eV of the Fermi level it is lowest (0.091) at −0.15 eV."]}, "run_times": {"this_property": ["Our DFT code, r²SCAN single point with density of states, 2 runs (20 atoms, 128 k-points, 672-point k-mesh for the density of states): 92 s to 1.8 min each on 16 vCPUs (Intel Xeon).", "Of these, the runs added for the analysis of the shells (methods run: r²SCAN) used 29 vCPU-minutes.", "Of these, the runs added for the analysis of the Fermi level (methods run: r²SCAN) used 25 vCPU-minutes.", "A calculation may also rest on runs that weren't added for it."]}}